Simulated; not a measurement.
{"formula": "KNa2At3", "space_group": "I4/mmm", "property": "relaxed structure and formation energy", "method": {"name": "r²SCAN+rVV10", "program": "our DFT code", "known_error": "On compounds with a large volume per atom in our tests, it missed measured formation enthalpies by 0.06 eV per atom and volumes by 1.7% on average."}, "notes": ["A learned potential took the relaxation's first steps, and DFT finished it. No distortion of lower symmetry was looked for, except any that an order of spins or orbitals brings, so the crystal may be unstable against one.", "The values with spin–orbit coupling rest on a further run, with no atom moved. All the others leave it out. In our tests on six compounds, our DFT code and VASP differed by 0.01 eV per atom on average in the coupling's effect on the formation energy.", "The hull is built from a list of measured and predicted phases of these elements, in the same method. Most of those were relaxed by a learned potential and then loosely by DFT, which in a few left the potential's cell as it was.", "A label such as At1 counts that element's sites, in the structure's order.", "The formation energy is relative to bcc K, bcc Na and solid At₂ (a calculated form, as the solid has never been made).", "Our list of phases has no other structure of this formula, so none was compared.", "Nearly all the compounds of At from which the hull is built are copies of like elements' compounds, so a missing competing phase is likelier than usual.", "Spin–orbit coupling, left out unless a result names it, is strong in At. In our r²SCAN tests it raised four astatides' formation energies by 0.2 eV per At atom, lowered KAtF₄'s by as much, and narrowed the astatides' gaps by up to 0.9 eV.", "Astatine has no stable isotope, so this crystal is radioactive.", "The gap in r²SCAN+rVV10 is typically 20 to 30% too narrow, by our tests.", "With spin–orbit coupling a gap in r²SCAN+rVV10 is usually too narrow, so it needn't be nearer the real one than the gap without."], "structure": {"cell": {"a": 4.837, "c": 20.273}, "sites": [["K", "2a", 0, 0, 0], ["Na", "4e", 0, 0, 0.3332], ["At", "2b", 0, 0, 0.5], ["At", "4e", 0, 0, 0.1726]], "relaxed_in": "r²SCAN+rVV10", "before_relaxation": {"source": "a guess, made by putting other elements into another crystal's structure, with its cell estimated from like compounds, by learned potentials and a fit to DFT's volumes", "space_group": "I4/mmm", "cell": {"a": 4.883, "c": 20.452}, "sites": [["K", "2a", 0, 0, 0], ["Na", "4e", 0, 0, 0.3351], ["At", "2b", 0, 0, 0.5], ["At", "4e", 0, 0, 0.175]]}}, "values": {"formation_energy_eV_per_atom": -1.314, "energy_above_hull_meV_per_atom": 22, "band_gap_eV": 3.19, "gap_is_direct": true, "least_direct_gap_eV": 3.19, "density_g_per_cm3": 5.01, "volume_Å3_per_atom": 39.53, "magnetic_order": "none", "formation_energy_with_spin_orbit_eV_per_atom": -1.201, "band_gap_with_spin_orbit_eV": 2.31, "least_direct_gap_with_spin_orbit_eV": 2.31, "dimensions_of_bonding": 3, "is_polar": false, "nearest_neighbours_Å": {"Na–At": 3.26, "K–At": 3.42}, "neighbours": {"K": "6 At (4 at 3.42 and 2 at 3.50 Å) [KAt₆ octahedron]", "Na": "6 At (1 at 3.26, 1 at 3.38 and 4 at 3.42 Å) [NaAt₆ octahedron]", "At1": "2 Na at 3.38 Å and 4 K at 3.42 Å", "At2": "5 Na (1 at 3.26 and 4 at 3.42 Å) and 1 K at 3.50 Å"}, "lowest_mixture_of_other_formulas": [{"formula": "NaAt", "space_group": "Fm-3m", "share_of_atoms": 0.667, "formation_energy_eV_per_atom": -1.26, "structure_is_by_analogy": true}, {"formula": "KAt", "space_group": "Fm-3m", "share_of_atoms": 0.333, "formation_energy_eV_per_atom": -1.491, "structure_is_by_analogy": true}], "energy_above_that_mixture_meV_per_atom": 22}, "notes_on_the_results": {"notes": ["The relaxed crystal is itself among the listed phases, one built by analogy with a form of KNa₂I₃.", "No moments survive from a start with parallel spins.", "The band gap is direct, at Γ."]}, "run_times": {"relaxation_and_ground_state": ["The learned potential PET-MAD, first guess at the structure, which DFT may not use (6 atoms): 13 s on 4 vCPUs (AMD EPYC).", "Our DFT code, r²SCAN+rVV10 single point, 2 runs (6 atoms): 13 s (25 k-points) and 41 s (75 k-points, spin-polarised) on 4 vCPUs (Intel Xeon).", "Our DFT code, r²SCAN+rVV10 relaxation (6 atoms, 75 k-points, 18 steps): 4.1 min on 4 vCPUs (Intel Xeon).", "Our DFT code, r²SCAN+rVV10 relaxation (6 atoms, 243 k-points, 3 steps): 8 s on 16 vCPUs (AMD EPYC).", "Our DFT code, r²SCAN+rVV10 single point with band energies, 2 runs (6 atoms, 75 k-points): 14 s (bands at 3 k-points) and 27 s (bands at 49 k-points) on 4 vCPUs (Intel Xeon).", "Our DFT code, r²SCAN+rVV10+SOC single point with band energies (6 atoms, 25 k-points, bands at 8 k-points): 68 s on 4 vCPUs (Intel Xeon).", "Our DFT code, r²SCAN+rVV10+SOC single point with band energies (6 atoms, 25 k-points, with a search for the band edges over many further k-points): 2.3 min on 16 vCPUs (Intel Xeon).", "Together these used 68 vCPU-minutes."]}}